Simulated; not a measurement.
{"material": "Pbam Ru₅Si₃(110) on F-43m ScAuSn(110)", "family": "metals on semiconductors and insulators", "design": {"substrate": "ScAuSn", "film": "Ru5Si3", "fit": 1}, "method": "One abrupt interface between two stoichiometric slabs in vacuum, at 0 K, with the film strained to the substrate. Indices are on the axes of each space group's standard setting. Each crystal was relaxed beforehand in r²SCAN+rVV10 in VASP. The learned potential PET-MAD ranked its faces and endings, and with D3 chose the arrangement, and but for magnetic metals and some other magnets set the film's thinning and inner displacements and each slab's far face, which DFT holds as they are. r²SCAN+rVV10 in our DFT code (PAW, 480 eV, dipole correction) relaxed up to 6 Å on each side of the interface, and the same atoms of each slab alone, for up to three pairs of endings. The values are those of the pair with the highest work of separation less the cost of its two cuts, which is the potential's less what the bare slabs gain in DFT. Band edges are those of the unstrained bulk crystals in HSE06, plus any spin–orbit shift from r²SCAN in VASP, lined up by the atoms' potentials in each slab's middle, and followed to the interface along any field there.", "check_against_measurements": {"summary": "The barriers were compared with published measurements on 249 pairs, whatever face was measured and with a pair's two barriers related by its measured gap, and were 0.45 eV off for electrons and 0.53 for holes (root mean square), with the largest misses on wide gaps. Their differences between two substrates under one metal beat predicting none, though for electrons only narrowly without the gaps of over 5 eV, but those between two metals on one substrate didn't: they were 0.44 eV off against 0.38, though 70% of those measured at 0.2 eV or more had the right sign. The works were compared with those of 62 pairs, mostly from liquid drops on ceramics or glass and then raised by 28% (the median by which the solid metals' calculated surface energies exceed their liquids' measured surface tensions), and were 0.76 J/m² too high on average, most of all on nitrides, SiC and diamond, and their differences were worse than predicting none (1.04 against 0.54 J/m²). The dipole is unchecked. Where two metals' barriers were calculated to differ by 0.65 eV or more, the measured difference was typically a third of that, so a ranking of metals is the calculation's, and may not hold in real contacts. The 25 electron barriers that were calculated at 0.6 eV or less, with 1.5 eV or more for holes, were 0.5 eV too low on average. About a fifth of the library was added after this comparison: most of its magnets, ordered alloys and semimetals, every crystal of over 24 atoms, and those with Pr, Nd or a noble gas. Eleven electron barriers with those metals, seven of them Cr's, were then 0.77 eV off, or 0.43 without Cr on BN, which was 2.2 eV too low. Three more were stopped unfinished.", "properties": {"electron barrier": {"bar": "missed, with an error in a change of substrate of 0.63 eV, against a bar of 0.40 and 1.31 for predicting no change", "least_change_taken_as_resolved": "0.65 eV"}, "hole barrier": {"bar": "missed, with an error in a change of substrate of 0.80 eV, against a bar of 0.40 and 1.71 for predicting no change", "least_change_taken_as_resolved": "0.8 eV"}}, "failed": {"a barrier's change between two metals on one substrate": "an error of 0.44 eV, against a bar of 0.40 and 0.38 for predicting no change", "work of separation": "an error in a change of 1.04 J/m², against a bar of 0.45 and 0.54 for predicting no change"}}, "known_limit": "Against measurements of liquid metals on crystals with a gap, this method's works of separation did worse than predicting no change. They are those of ideal, clean faces, and can be many times the measured ones, above all on diamond, SiC and nitrides. Our DFT code often warns that a k-mesh, which is shifted off Γ, lacks the crystal's symmetry. For 107 bulk crystals with that warning, the HSE06 gaps were within 0.1 eV of VASP's. Its effect on the slabs is untested.", "warnings": ["Nothing tests how far the two crystals would react in time, or whether this interface could be grown. Other faces, endings or oxygen contents can give very different values."], "caution": "Some of these results are doubtful; see the notes after them.", "substrate": {"formula": "ScAuSn", "space_group": "F-43m", "lattice_lengths_A": [6.45, 6.45, 6.45], "face": "(110)", "cells_in_the_ending": 1, "outer_planes_before_relaxing": "ScAuSn, ScAuSn at 2.3 Å", "on_the_relaxed_bare_face": "each element's outermost atom lies at a depth of 0.0 Å for Sn, 0.3 Å for Sc and 0.3 Å for Au", "hse06_gap_eV": 0.16, "r2scan_rvv10_gap_without_spin_orbit_coupling_eV": 0.22, "spin_orbit_coupling_included": true, "bare_ionisation_energy_eV": 4.16, "bare_electron_affinity_eV": 4.01}, "film": {"formula": "Ru5Si3", "space_group": "Pbam", "lattice_lengths_A": [5.232, 9.775, 4.016], "face": "(110)", "cells_in_the_ending": 1, "outer_planes_before_relaxing": "Ru, Ru₂Si₂ at 0.5 Å, Ru at 1.1 Å, RuSi at 1.7 Å", "on_the_relaxed_bare_face": "each element's outermost atom lies at a depth of 0.0 Å for Ru and 0.4 Å for Si", "note": "The lattice lengths are the unstrained crystal's, and the bare levels the strained film's.", "bare_work_function_eV": 4.7}, "fit": "2 cells of Ru₅Si₃(110) on 3 of ScAuSn(110), with [001] along [1-1-2], in 88.2 Å² and 186 atoms; the film is strained by +0.8% and −1.7% in the plane and +0.9% along its normal", "values": {"electron_barrier_eV": 0.26, "hole_barrier_eV": -0.1, "work_of_separation_J_per_m2": 3.18, "shortest_distance_across_A": 2.53, "interface_dipole_eV": 0.43}, "standard_errors": {"work_of_separation_J_per_m2": 0.06, "electron_barrier_eV": 0.11, "hole_barrier_eV": 0.11, "interface_dipole_eV": 0.11, "shortest_distance_across_A": 0.01}, "definitions": {"electron_barrier_eV": "The substrate's conduction edge less the Fermi level.", "hole_barrier_eV": "The Fermi level less the substrate's valence edge.", "work_of_separation_J_per_m2": "The energy to part the interface into two relaxed slabs, with the film still strained.", "shortest_distance_across_A": "The shortest distance between an atom of the substrate and one of the film.", "interface_dipole_eV": "How far joining raises the film's levels against the substrate's, from where a common vacuum level puts them.", "standard_errors": "Rough allowances for tied endings, a field in a slab, charge in r²SCAN's bands or a semimetal's gap on the k-mesh. They aren't statistical, and leave out the method's own error."}, "search": ["the learned potential PET-MAD, with D3's dispersion, relaxed 96 placings of 3 pairs of endings, and has a work of separation of 3.30 J/m² for this one", "ScAuSn ends, before relaxing and in one cell of its face, in ScAuSn, ScAuSn at 2.3 Å", "Ru₅Si₃ ends, before relaxing and in one cell of its face, in Ru, Ru₂Si₂ at 0.5 Å, Ru at 1.1 Å, RuSi at 1.7 Å"], "other_endings": ["in the same DFT with Ru₅Si₃ ending in Ru₂, RuSi₂ at 0.4 Å, Ru at 0.6 Å, RuSi at 1.5 Å, which ranks 0.02 J/m² behind: electron barrier 0.32 eV, hole barrier −0.16 eV, dipole +0.49 eV and work of separation 3.07 J/m², with a bare work function of 4.82 eV for Ru₅Si₃ and Si–Au nearest across (its joined cell's furthest atom, of Sn, moved 0.78 Å; less sure, for charge in r²SCAN's own bands, a negative barrier and states deep in a bare slab's gap)", "in the same DFT with Ru₅Si₃ ending in RuSi, Ru at 0.7 Å, Ru₂Si₂ at 1.2 Å, Ru at 1.8 Å, which ranks 0.28 J/m² behind: electron barrier 0.24 eV, hole barrier −0.09 eV, dipole +0.56 eV and work of separation 2.79 J/m², with a bare work function of 4.81 eV for Ru₅Si₃ and Si–Au nearest across (its joined cell's furthest atom, of Sn, moved 1.05 Å; less sure, for a negative barrier and states deep in a bare slab's gap)", "another pair of endings ties with the first, in this ranking or in the potential's alone, so its values could have come first"], "bonding": "shortest distance across 2.53 Å (Ru–Sc, the film's atom first); contacts within 1.17 times their covalent radii and 0.7 Å of both atoms' shortest: Ru–Sc 6.8 per nm² at 2.53–3.20 Å, Ru–Sn 11.3 per nm² at 2.63–3.12 Å, Si–Sc 2.3 per nm² at 2.70–2.77 Å, Ru–Au 10.2 per nm² at 2.70–3.14 Å, Si–Au 2.3 per nm² at 2.74–2.79 Å", "structure": {"cell_A": [[4.561, 6.45, 0.0], [-9.121, 6.45, 0.0], [0.0, 0.0, 50.4]], "symbols": "Sc Au Sn Sc Au Sn Sc Au Sn Sc Au Sn Sc Au Sn Sc Au Sn Sc Au Sn Sc Au Sn Sc Au Sn Sc Au Sn Sc Au Sn Sc Au Sn Sc Au Sn Sc Au Sn Sc Au Sn Sc Au Sn Sc Au Sn Sc Au Sn Sc Au Sn Sc Au Sn Sc Au Sn Sc Au Sn Sc Au Sn Sc Au Sn Sc Au Sn Sc Au Sn Sc Au Sn Sc Au Sn Sc Au Sn Sc Au Sn Ru Si Ru Ru Si Si Ru Ru Si Ru Ru Si Ru Ru Si Ru Ru Si Ru Ru Si Si Ru Ru Si Ru Ru Si Ru Ru Si Ru Ru Si Ru Ru Si Si Ru Ru Si Ru Ru Si Ru Ru Si Ru Ru Si Ru Ru Si Si Ru Ru Si Ru Ru Si Ru Ru Si Ru Ru Si Ru Ru Si Si Ru Ru Si Ru Ru Si Ru Ru Si Ru Ru Si Ru Ru Si Si Ru Ru Si Ru Ru Si Ru Ru Si Ru", "substrate_atoms": 90, "positions_from_the_learned_potential_A": [[-2.28, 9.73, 7.81], [-4.56, 11.41, 7.76], [-2.29, 6.58, 7.48], [-4.56, 6.45, 9.98], [-2.28, 8.03, 10.0], [-4.56, 9.65, 9.99], [-2.28, 9.67, 12.27], [-4.56, 11.29, 12.27], [-2.28, 6.45, 12.27], [-0.0, 6.45, 14.55], [-2.28, 8.06, 14.55], [-4.56, 9.67, 14.55], [-2.28, 9.67, 16.83], [-4.56, 4.84, 16.83], [-2.28, 6.45, 16.83], [-4.56, 6.45, 19.11], [-2.28, 8.06, 19.11], [-0.0, 9.67, 19.11], [-2.28, 9.67, 21.4], [-4.56, 11.29, 21.4], [-2.28, 6.45, 21.4], [-4.56, 6.45, 23.68], [-2.28, 8.06, 23.68], [-4.56, 9.67, 23.68], [-2.26, 9.63, 25.99], [-4.51, 11.3, 25.79], [-2.38, 6.45, 25.99], [-4.74, 6.25, 28.29], [-2.62, 8.1, 28.29], [-4.79, 9.73, 27.97], [2.28, 3.28, 7.81], [-0.0, 4.96, 7.76], [-6.85, 6.58, 7.48], [0.0, 0.0, 9.98], [-6.84, 8.03, 10.0], [-0.0, 3.2, 9.99], [2.28, 3.22, 12.27], [0.0, 4.84, 12.27], [-6.84, 6.45, 12.27], [-4.56, 6.45, 14.55], [-6.84, 8.06, 14.55], [0.0, 3.22, 14.55], [2.28, 3.22, 16.83], [-4.56, 11.29, 16.83], [-6.84, 6.45, 16.83], [0.0, 0.0, 19.11], [-6.84, 8.06, 19.11], [-4.56, 9.67, 19.11], [2.28, 3.22, 21.4], [0.0, 4.84, 21.4], [-6.84, 6.45, 21.4], [0.0, 0.0, 23.68], [-6.84, 8.06, 23.68], [0.0, 3.22, 23.68], [2.22, 3.31, 25.86], [-0.04, 4.89, 26.0], [-6.76, 6.38, 25.84], [-4.32, 12.65, 28.14], [-6.86, 8.04, 27.98], [0.39, 4.04, 28.64], [-2.28, 3.28, 7.81], [-4.56, 4.96, 7.76], [2.28, 6.58, 7.48], [0.0, 6.45, 9.98], [2.28, 8.03, 10.0], [-0.0, 9.65, 9.99], [-2.28, 3.22, 12.27], [-4.56, 4.84, 12.27], [2.28, 6.45, 12.27], [4.56, 6.45, 14.55], [-2.28, 1.61, 14.55], [-4.56, 3.22, 14.55], [-2.28, 3.22, 16.83], [-0.0, 4.84, 16.83], [2.28, 6.45, 16.83], [0.0, 6.45, 19.11], [-2.28, 1.61, 19.11], [-0.0, 3.22, 19.11], [-2.28, 3.22, 21.4], [-4.56, 4.84, 21.4], [2.28, 6.45, 21.4], [0.0, 6.45, 23.68], [2.28, 8.06, 23.68], [-4.56, 3.22, 23.68], [-2.19, 3.12, 26.18], [-4.51, 4.66, 26.03], [2.31, 6.49, 25.99], [-0.16, 6.87, 28.08], [2.52, 7.7, 28.51], [-4.15, 3.23, 28.7], [-5.19, 8.24, 42.92], [-3.21, 6.84, 42.66], [-5.43, 10.83, 42.15], [1.08, 3.82, 41.99], [-3.47, 9.45, 41.75], [1.05, 6.26, 41.91], [-1.2, 5.43, 41.61], [-1.52, 8.07, 41.52], [-6.29, 9.02, 40.77], [-4.15, 7.51, 40.47], [2.37, 5.32, 40.11], [-2.25, 6.17, 39.52], [0.1, 6.93, 39.59], [-4.49, 10.17, 39.56], [0.18, 4.45, 39.57], [-2.2, 8.55, 39.01], [2.05, 3.13, 38.53], [-4.98, 8.08, 38.24], [1.74, 5.79, 37.59], [-0.94, 5.25, 37.52], [-5.48, 10.87, 37.26], [-0.92, 7.65, 37.26], [-3.18, 6.82, 36.99], [-3.58, 9.5, 36.93], [0.76, 4.05, 36.17], [-6.19, 8.95, 35.98], [0.36, 6.73, 35.48], [-4.31, 7.63, 35.01], [-1.93, 8.35, 34.91], [2.63, 5.13, 34.95], [-1.83, 5.87, 34.89], [-4.24, 9.97, 34.41], [0.03, 4.51, 33.95], [-6.96, 9.49, 33.73], [-0.31, 7.15, 32.93], [-2.94, 6.69, 32.81], [1.63, 5.81, 32.77], [-2.86, 9.05, 32.64], [-5.2, 8.27, 32.44], [-5.57, 10.96, 32.31], [-1.44, 5.57, 31.29], [0.92, 3.92, 31.44], [-1.44, 8.22, 30.73], [-6.41, 9.07, 30.54], [-3.85, 9.81, 30.45], [0.68, 6.32, 30.43], [-3.81, 7.35, 30.65], [2.92, 4.89, 29.72], [-2.91, 11.47, 42.92], [-0.93, 10.07, 42.66], [-7.71, 7.6, 42.15], [3.36, 7.04, 41.99], [-5.75, 6.22, 41.75], [-1.23, 3.03, 41.91], [1.08, 8.65, 41.61], [-3.8, 4.84, 41.52], [-4.01, 12.25, 40.77], [-1.87, 10.74, 40.47], [0.09, 2.1, 40.11], [0.03, 9.39, 39.52], [-2.18, 3.71, 39.59], [-6.77, 6.94, 39.56], [2.46, 7.68, 39.57], [-4.48, 5.33, 39.01], [4.33, 6.36, 38.53], [-2.7, 11.31, 38.24], [-0.54, 2.56, 37.59], [1.34, 8.48, 37.52], [-7.76, 7.65, 37.26], [-3.2, 4.42, 37.26], [-0.9, 10.05, 36.99], [-5.86, 6.28, 36.93], [3.04, 7.27, 36.17], [-3.91, 12.18, 35.98], [-1.92, 3.51, 35.48], [-2.03, 10.86, 35.0], [-4.2, 5.16, 34.91], [0.34, 1.91, 34.98], [0.43, 9.11, 34.97], [-6.5, 6.79, 34.42], [2.3, 7.8, 33.89], [4.4, 6.28, 33.76], [-2.56, 4.04, 32.92], [-0.61, 9.87, 32.88], [-0.71, 2.63, 32.61], [-5.19, 5.85, 32.65], [-2.88, 11.45, 32.58], [-7.93, 7.71, 32.37], [1.02, 8.64, 31.53], [3.05, 7.16, 31.28], [-3.95, 4.96, 30.74], [-4.13, 12.29, 30.76], [-6.33, 6.59, 30.44], [-1.68, 3.33, 30.4], [-1.64, 10.65, 30.63], [0.42, 1.73, 29.91]], "relaxed_positions_A": [[-2.28, 9.73, 7.81], [-4.56, 11.41, 7.76], [-2.29, 6.58, 7.48], [-4.56, 6.45, 9.98], [-2.28, 8.03, 10.0], [-4.56, 9.65, 9.99], [-2.28, 9.67, 12.27], [-4.56, 11.29, 12.27], [-2.28, 6.45, 12.27], [0.0, 6.45, 14.55], [-2.28, 8.06, 14.55], [-4.56, 9.67, 14.55], [-2.28, 9.67, 16.83], [-4.56, 4.84, 16.83], [-2.28, 6.45, 16.83], [-4.56, 6.45, 19.11], [-2.28, 8.06, 19.11], [0.0, 9.67, 19.11], [-2.28, 9.67, 21.4], [-4.56, 11.29, 21.4], [-2.28, 6.45, 21.4], [-4.56, 6.45, 23.68], [-2.28, 8.06, 23.68], [-4.56, 9.67, 23.68], [-2.27, 9.67, 25.98], [-4.53, 11.31, 25.79], [-2.36, 6.46, 25.98], [-4.7, 6.27, 28.31], [-2.59, 8.11, 28.28], [-4.75, 9.75, 27.97], [2.28, 3.28, 7.81], [-0.0, 4.96, 7.76], [-6.85, 6.58, 7.48], [0.0, 0.0, 9.98], [-6.84, 8.03, 10.0], [-0.0, 3.2, 9.99], [2.28, 3.22, 12.27], [0.0, 4.84, 12.27], [-6.84, 6.45, 12.27], [-4.56, 6.45, 14.55], [-6.84, 8.06, 14.55], [0.0, 3.22, 14.55], [2.28, 3.22, 16.83], [-4.56, 11.29, 16.83], [-6.84, 6.45, 16.83], [0.0, 0.0, 19.11], [-6.84, 8.06, 19.11], [-4.56, 9.67, 19.11], [2.28, 3.22, 21.4], [0.0, 4.84, 21.4], [-6.84, 6.45, 21.4], [0.0, 0.0, 23.68], [-6.84, 8.06, 23.68], [0.0, 3.22, 23.68], [2.21, 3.3, 25.88], [-0.05, 4.89, 26.0], [-6.78, 6.41, 25.86], [-4.31, 12.68, 28.14], [-6.8, 8.07, 28.04], [0.39, 3.99, 28.67], [-2.28, 3.28, 7.81], [-4.56, 4.96, 7.76], [2.28, 6.58, 7.48], [0.0, 6.45, 9.98], [2.28, 8.03, 10.0], [-0.0, 9.65, 9.99], [-2.28, 3.22, 12.27], [-4.56, 4.84, 12.27], [2.28, 6.45, 12.27], [4.56, 6.45, 14.55], [-2.28, 1.61, 14.55], [-4.56, 3.22, 14.55], [-2.28, 3.22, 16.83], [0.0, 4.84, 16.83], [2.28, 6.45, 16.83], [0.0, 6.45, 19.11], [-2.28, 1.61, 19.11], [0.0, 3.22, 19.11], [-2.28, 3.22, 21.4], [-4.56, 4.84, 21.4], [2.28, 6.45, 21.4], [0.0, 6.45, 23.68], [2.28, 8.06, 23.68], [-4.56, 3.22, 23.68], [-2.21, 3.13, 26.18], [-4.52, 4.72, 26.0], [2.3, 6.48, 26.0], [-0.16, 6.82, 28.14], [2.5, 7.75, 28.49], [-4.15, 3.25, 28.69], [-5.18, 8.2, 42.98], [-3.2, 6.8, 42.72], [-5.41, 10.79, 42.21], [1.09, 3.78, 42.06], [-3.46, 9.41, 41.81], [1.06, 6.22, 41.97], [-1.19, 5.39, 41.67], [-1.51, 8.03, 41.58], [-6.28, 8.98, 40.83], [-4.14, 7.48, 40.53], [2.39, 5.28, 40.17], [-2.24, 6.13, 39.58], [0.11, 6.89, 39.65], [-4.48, 10.13, 39.63], [0.19, 4.41, 39.63], [-2.19, 8.51, 39.07], [2.06, 3.09, 38.6], [-4.97, 8.04, 38.3], [1.75, 5.75, 37.65], [-0.93, 5.22, 37.58], [-5.46, 10.83, 37.32], [-0.91, 7.61, 37.32], [-3.17, 6.78, 37.06], [-3.57, 9.46, 37.0], [0.78, 4.01, 36.23], [-6.18, 8.91, 36.04], [0.37, 6.7, 35.54], [-4.3, 7.6, 35.09], [-1.92, 8.33, 34.97], [2.64, 5.09, 35.01], [-1.84, 5.85, 34.96], [-4.24, 9.93, 34.46], [0.03, 4.49, 34.01], [-6.99, 9.47, 33.77], [-0.28, 7.13, 32.95], [-2.94, 6.67, 32.86], [1.64, 5.76, 32.84], [-2.87, 9.03, 32.68], [-5.21, 8.26, 32.46], [-5.55, 10.93, 32.34], [-1.42, 5.51, 31.4], [0.94, 3.85, 31.51], [-1.44, 8.21, 30.73], [-6.41, 9.04, 30.58], [-3.81, 9.79, 30.45], [0.67, 6.23, 30.45], [-3.8, 7.36, 30.68], [2.93, 4.88, 29.72], [-2.89, 11.43, 42.98], [-0.92, 10.03, 42.72], [-7.69, 7.56, 42.21], [3.37, 7.0, 42.06], [-5.74, 6.19, 41.81], [-1.22, 2.99, 41.97], [1.09, 8.61, 41.67], [-3.79, 4.8, 41.58], [-4.0, 12.21, 40.83], [-1.86, 10.7, 40.53], [0.11, 2.06, 40.17], [0.04, 9.36, 39.58], [-2.17, 3.67, 39.65], [-6.76, 6.9, 39.63], [2.47, 7.64, 39.63], [-4.47, 5.29, 39.07], [4.34, 6.32, 38.6], [-2.69, 11.27, 38.3], [-0.53, 2.52, 37.65], [1.35, 8.44, 37.58], [-7.75, 7.61, 37.32], [-3.19, 4.39, 37.32], [-0.89, 10.01, 37.06], [-5.85, 6.24, 37.0], [3.06, 7.24, 36.23], [-3.9, 12.14, 36.04], [-1.91, 3.47, 35.54], [-2.03, 10.83, 35.07], [-4.2, 5.13, 34.97], [0.35, 1.88, 35.02], [0.44, 9.08, 34.99], [-6.5, 6.77, 34.47], [2.32, 7.75, 33.96], [4.43, 6.23, 33.83], [-2.59, 4.0, 32.98], [-0.63, 9.86, 32.9], [-0.72, 2.6, 32.66], [-5.18, 5.83, 32.68], [-2.87, 11.43, 32.61], [-7.94, 7.66, 32.41], [1.01, 8.61, 31.56], [3.0, 7.12, 31.32], [-3.92, 4.98, 30.74], [-4.14, 12.26, 30.8], [-6.33, 6.58, 30.46], [-1.68, 3.3, 30.45], [-1.59, 10.62, 30.68], [0.37, 1.67, 29.92]], "largest_force_eV_per_A": 0.068}, "notes_on_the_results": {"warnings": ["Alone, the slab of ScAuSn has states deep in its gap, as a face that isn't fully reconstructed does. Its bare levels, the dipole and the work may therefore be far from a real surface's, and so may the line-up where the crystals hardly bond.", "A negative barrier's size isn't reliable, since the edges were corrected after the charge had settled, and the k-mesh misses the band's extremum. It means that there is little or no barrier, and that the other is about the gap."]}, "run_times": ["structure search with the learned potential PET-MAD and D3 (186 atoms): 661 s on 16 vCPUs (AMD EPYC).", "r²SCAN+rVV10 potentials and edges of a bulk crystal in our DFT code (3 atoms): 4 s on 16 vCPUs (AMD EPYC).", "HSE06 band edges of a bulk crystal in our DFT code (3 atoms): 10 s on 16 vCPUs (AMD EPYC).", "r²SCAN+rVV10 relaxation of a slab in our DFT code, 7 runs (90 to 186 atoms): 116 to 1,037 s each on 16 vCPUs (AMD EPYC, Intel Xeon).", "r²SCAN+rVV10 single point of a slab in our DFT code, 3 runs (186 atoms): 353 to 514 s each on 60 vCPUs (Intel Xeon).", "r²SCAN+rVV10 single point of a slab in our DFT code, 4 runs (90 to 96 atoms): 76 to 233 s each on 16 vCPUs (AMD EPYC, Intel Xeon)."]}